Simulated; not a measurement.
{"series": "Adsorption of NH2 on NHx-ended silicon nitride", "what_changes": "its form and face", "about": "These values are gathered from the members' own records, and the series may have further members that aren't given here. A pair of members is compared in the methods that have both. The methods disagree on it if two put it in opposite orders, each by more than any stated margin, and it's otherwise too close to tell if one is within that margin. Signs are counted likewise. A percentage is null where the mean size is within the margin. Agreement between methods doesn't show that they're right.", "quantities": [{"quantity": "adsorption energy, in eV", "methods_and_checks": ["Plane-wave PAW DFT, with one adsorbate in a periodic slab's cell. A learned potential proposed the poses, r²SCAN+rVV10 relaxed the best, and the other functionals took its lowest structure, which they relaxed again on metals and left as it was elsewhere, so another form may be lower in them. Each value is for the lowest structure found in which the adsorbate stays whole, counted from the clean slab and the free adsorbate, and is negative for binding. A member that reacted in every start, or in effect in its lowest structure, is missing. Reactions weren't searched for and no barrier was calculated, so a member with no remark on a lower product may be only metastable too. Members can also differ in their cell, as each one's coverage shows, and unlike surfaces in their slab's thickness and in how fully they're ended."], "members": [{"member": "β-Si₃N₄(0001) with 6.0 NH₂ and 6.0 NH per nm²", "note": "0.7 per nm²; hydrogen-bonded; its class is unchecked against measurements", "r²SCAN+rVV10": -0.32, "rev-vdW-DF2": -0.33, "RPBE-D3": -0.36, "HSE06-D3": -0.26, "ωB97M-V": -0.26}, {"member": "β-Si₃N₄(10-10) with 4.5 NH₂ and 4.5 NH per nm²", "note": "0.8 per nm²; hydrogen-bonded; its class is unchecked against measurements", "r²SCAN+rVV10": -0.38, "rev-vdW-DF2": -0.39, "RPBE-D3": -0.38, "HSE06-D3": -0.41, "ωB97M-V": -0.37}, {"member": "amorphous Si₃N₄ with 4.3 NH₂ and 4.3 NH per nm²", "note": "0.9 per nm²; N bonded to the surface's Si at 1.74 Å, hydrogen-bonded, with 1 Si–N bond of the slab opened, reaching below the outermost atoms; counted from a metastable form of the clean slab; its class is unchecked against measurements", "r²SCAN+rVV10": -1.8, "rev-vdW-DF2": -1.86, "RPBE-D3": -1.75, "HSE06-D3": -1.55, "ωB97M-V": -1.55}], "agreement": {"margin": 0.05, "all methods": {"on_each_member's_sign": {"agree": 3, "disagree": 0}, "on_each_pair's_order": {"agree": 2, "disagree": 0, "too_close_to_tell": 1}}, "rev-vdW-DF2 against r²SCAN+rVV10": {"on_each_member's_sign": {"agree": 3, "disagree": 0}, "on_each_pair's_order": {"agree": 3, "disagree": 0}, "mean_difference": -0.0267, "mean_absolute_difference_as_percent_of_the_mean_size": 3.2, "mean_absolute_difference_in_changes_between_members_as_percent_of_their_mean_size": 3.4}, "RPBE-D3 against r²SCAN+rVV10": {"on_each_member's_sign": {"agree": 3, "disagree": 0}, "on_each_pair's_order": {"agree": 2, "disagree": 0, "too_close_to_tell": 1}, "mean_difference": 0.00333, "mean_absolute_difference_as_percent_of_the_mean_size": 3.6, "mean_absolute_difference_in_changes_between_members_as_percent_of_their_mean_size": 6.1}, "HSE06-D3 against r²SCAN+rVV10": {"on_each_member's_sign": {"agree": 3, "disagree": 0}, "on_each_pair's_order": {"agree": 3, "disagree": 0}, "mean_difference": 0.0933, "mean_absolute_difference_as_percent_of_the_mean_size": 13.6, "mean_absolute_difference_in_changes_between_members_as_percent_of_their_mean_size": 18.9}, "ωB97M-V against r²SCAN+rVV10": {"on_each_member's_sign": {"agree": 3, "disagree": 0}, "on_each_pair's_order": {"agree": 3, "disagree": 0}, "mean_difference": 0.107, "mean_absolute_difference_as_percent_of_the_mean_size": 12.8, "mean_absolute_difference_in_changes_between_members_as_percent_of_their_mean_size": 16.2}}}]}